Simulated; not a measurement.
{"formula": "Fr2ZnF5", "space_group": "P4/mmm", "property": "band gap", "method": {"name": "HSE06, without phonons or spin–orbit coupling, but for the values that name the coupling", "program": "dft", "known_error": "We have no test on such magnets, and in our tests on 44 magnetic insulators of 3d metals HSE06 missed the measured gap by 0.7 eV on average."}, "notes": ["Whether the gap is direct is judged in the zone of the magnetic cell, which is twice as large as the crystal's primitive cell and folds its bands.", "That is with the moments along c, and is only an estimate, since a magnet's band edges may be other states in the two methods.", "The remaining notes are on the crystal's structure and ground state.", "Nearly all the compounds of Fr from which the hull is built are copies of like elements' compounds, so a missing competing phase is likelier than usual.", "r²SCAN can choose the wrong magnetic order, or give one to a crystal that really has none."], "caution": "The crystal's structure or ground state is in some doubt; see the notes after the results.", "structure": {"cell": {"a": 6.537, "c": 4.242}, "sites": [["Fr", "2e", 0, 0.5, 0.5], ["Zn", "1a", 0, 0, 0], ["F", "1b", 0, 0, 0.5], ["F", "4j", 0.2032, 0.2032, 0]], "relaxed_in": "r²SCAN", "starting_structure": "a guess, made by putting other elements into another crystal's structure, with its cell estimated from like compounds, by learned potentials and a fit to DFT's volumes"}, "values": {"band_gap_eV": 1.58, "gap_type": "direct", "least_direct_gap_eV": 1.58, "band_gap_with_spin_orbit_eV": 1.58, "sizes_of_the_largest_moments_within_atomic_spheres_μB": {"Zn": 0.31, "F": 0.18}}, "ground_state": {"method": "r²SCAN", "program": "dft", "energy_above_hull_meV_per_atom": 0, "band_gap_eV": 0.23, "band_gap_with_spin_orbit_eV": 0.23, "magnetic_order": "antiferromagnetic", "kind_of_order_is_decided_in_this_method": false}, "notes_on_the_results": {"notes": ["Spin–orbit coupling doesn't change the gap in r²SCAN on this structure, and so is taken not to change HSE06's.", "The coupling changes the ground state's gap by at most a third, and on average narrows its direct gaps by under a third of the least one, so the bands are taken not to be inverted by it.", "The remaining notes are on the crystal's structure and ground state.", "The magnetic order is undecided, since the lowest states are too close to rank with confidence.", "The gap depends on the order: in r²SCAN and on the same k-points, another state, with a net moment of 1.0 μB per formula unit, has no gap."]}, "run_times": {"this_property": ["HSE06 single point with band energies, 2 runs (16 atoms, 16 k-points, spin-polarised): 23 s (bands at 3 k-points) and 26 s (bands at 2 k-points) on 32 vCPUs (Intel Xeon)."]}}